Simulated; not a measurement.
{"material": "Pm-3m TiIr₃(100) on Fm-3m MgO(100)", "family": "metals on semiconductors and insulators", "design": {"substrate": "MgO", "film": "TiIr3", "fit": 1}, "method": "One abrupt interface between two stoichiometric slabs in vacuum, at 0 K, with the film strained to the substrate. Indices are on the axes of each space group's standard setting. Each crystal was relaxed beforehand in r²SCAN+rVV10 in VASP. The learned potential PET-MAD ranked its faces and endings, and with D3 chose the arrangement, and but for magnetic metals and some other magnets set the film's thinning and inner displacements and each slab's far face, which DFT holds as they are. r²SCAN+rVV10 in our DFT code (PAW, 480 eV, dipole correction) relaxed up to 6 Å on each side of the interface, and the same atoms of each slab alone, for up to three pairs of endings. The values are those of the pair with the highest work of separation less the cost of its two cuts, which is the potential's less what the bare slabs gain in DFT. Band edges are those of the unstrained bulk crystals in HSE06, plus any spin–orbit shift from r²SCAN in VASP, lined up by the atoms' potentials in each slab's middle, and followed to the interface along any field there.", "check_against_measurements": {"summary": "The barriers were compared with published measurements on 249 pairs, whatever face was measured and with a pair's two barriers related by its measured gap, and were 0.45 eV off for electrons and 0.53 for holes (root mean square), with the largest misses on wide gaps. Their differences between two substrates under one metal beat predicting none, though for electrons only narrowly without the gaps of over 5 eV, but those between two metals on one substrate didn't: they were 0.44 eV off against 0.38, though 70% of those measured at 0.2 eV or more had the right sign. The works were compared with those of 62 pairs, mostly from liquid drops on ceramics or glass and then raised by 28% (the median by which the solid metals' calculated surface energies exceed their liquids' measured surface tensions), and were 0.76 J/m² too high on average, most of all on nitrides, SiC and diamond, and their differences were worse than predicting none (1.04 against 0.54 J/m²). The dipole is unchecked. Where two metals' barriers were calculated to differ by 0.65 eV or more, the measured difference was typically a third of that, so a ranking of metals is the calculation's, and may not hold in real contacts. The 25 electron barriers that were calculated at 0.6 eV or less, with 1.5 eV or more for holes, were 0.5 eV too low on average. About a fifth of the library was added after this comparison: most of its magnets, ordered alloys and semimetals, every crystal of over 24 atoms, and those with Pr, Nd or a noble gas. Eleven electron barriers with those metals, seven of them Cr's, were then 0.77 eV off, or 0.43 without Cr on BN, which was 2.2 eV too low. Three more were stopped unfinished.", "properties": {"electron barrier": {"bar": "missed, with an error in a change of substrate of 0.63 eV, against a bar of 0.40 and 1.31 for predicting no change", "least_change_taken_as_resolved": "0.65 eV"}, "hole barrier": {"bar": "missed, with an error in a change of substrate of 0.80 eV, against a bar of 0.40 and 1.71 for predicting no change", "least_change_taken_as_resolved": "0.8 eV"}}, "failed": {"a barrier's change between two metals on one substrate": "an error of 0.44 eV, against a bar of 0.40 and 0.38 for predicting no change", "work of separation": "an error in a change of 1.04 J/m², against a bar of 0.45 and 0.54 for predicting no change"}}, "known_limit": "Against measurements of liquid metals on crystals with a gap, this method's works of separation did worse than predicting no change. They are those of ideal, clean faces, and can be many times the measured ones, above all on diamond, SiC and nitrides. Our DFT code often warns that a k-mesh, which is shifted off Γ, lacks the crystal's symmetry. For 107 bulk crystals with that warning, the HSE06 gaps were within 0.1 eV of VASP's. Its effect on the slabs is untested.", "warnings": ["Nothing tests how far the two crystals would react in time, or whether this interface could be grown. Other faces, endings or oxygen contents can give very different values."], "substrate": {"formula": "MgO", "space_group": "Fm-3m", "lattice_lengths_A": [4.185, 4.185, 4.185], "face": "(100)", "cells_in_the_ending": 1, "outer_planes_before_relaxing": "MgO, MgO at 2.1 Å", "on_the_relaxed_bare_face": "each element's outermost atom lies at a depth of 0.0 Å for O and 0.0 Å for Mg", "hse06_gap_eV": 6.69, "r2scan_rvv10_gap_without_spin_orbit_coupling_eV": 5.78, "spin_orbit_coupling_included": false, "bare_ionisation_energy_eV": 6.3, "bare_electron_affinity_eV": -0.39}, "film": {"formula": "TiIr3", "space_group": "Pm-3m", "lattice_lengths_A": [3.841, 3.841, 3.841], "face": "(100)", "cells_in_the_ending": 1, "outer_planes_before_relaxing": "Ir₂, TiIr at 1.9 Å", "on_the_relaxed_bare_face": "each element's outermost atom lies at a depth of 0.0 Å for Ir and 1.9 Å for Ti", "note": "The lattice lengths are the unstrained crystal's, and the bare levels the strained film's.", "bare_work_function_eV": 5.12}, "fit": "5 cells of TiIr₃(100) on 8 of MgO(100), with [02-1] along [001], in 70.0 Å² and 204 atoms; the film is strained by −2.5% and −2.5% in the plane and +2.1% along its normal", "values": {"electron_barrier_eV": 3.78, "hole_barrier_eV": 2.92, "work_of_separation_J_per_m2": 1.05, "shortest_distance_across_A": 2.35, "interface_dipole_eV": 1.74}, "standard_errors": {}, "definitions": {"electron_barrier_eV": "The substrate's conduction edge less the Fermi level.", "hole_barrier_eV": "The Fermi level less the substrate's valence edge.", "work_of_separation_J_per_m2": "The energy to part the interface into two relaxed slabs, with the film still strained.", "shortest_distance_across_A": "The shortest distance between an atom of the substrate and one of the film.", "interface_dipole_eV": "How far joining raises the film's levels against the substrate's, from where a common vacuum level puts them."}, "search": ["the learned potential PET-MAD, with D3's dispersion, relaxed 32 placings of 2 pairs of endings, and has a work of separation of 1.22 J/m² for this one", "MgO ends, before relaxing and in one cell of its face, in MgO, MgO at 2.1 Å", "TiIr₃ ends, before relaxing and in one cell of its face, in Ir₂, TiIr at 1.9 Å"], "other_endings": ["in the same DFT with TiIr₃ ending in TiIr, Ir₂ at 1.9 Å, which ranks 0.10 J/m² behind: electron barrier 3.30 eV, hole barrier 3.39 eV, dipole +2.26 eV and work of separation 0.93 J/m², with a bare work function of 5.17 eV for TiIr₃ and Ti–O nearest across (its joined cell's furthest atom, of Ti, moved 0.40 Å)"], "bonding": "shortest distance across 2.35 Å (Ir–O, the film's atom first); contacts within 1.17 times their covalent radii and 0.7 Å of both atoms' shortest: Ir–O 2.9 per nm² at 2.35 Å, Ir–Mg 11.4 per nm² at 2.84–2.88 Å", "structure": {"cell_A": [[5.918, 5.918, 0.0], [-5.918, 5.918, 0.0], [0.0, 0.0, 43.2]], "symbols": "Mg O Mg O Mg O Mg O Mg O Mg O Mg O Mg O Mg O Mg O Mg O Mg O Mg O Mg O Mg O Mg O Mg O Mg O Mg O Mg O Mg O Mg O Mg O Mg O Mg O Mg O Mg O Mg O Mg O Mg O Mg O Mg O Mg O Mg O Mg O Mg O Mg O Mg O Mg O Mg O Mg O Mg O Mg O Mg O Mg O Mg O Mg O Mg O Mg O Mg O Mg O Mg O Mg O Mg O Mg O Mg O Mg O Mg O Mg O Mg O Mg O Mg O Mg O Mg O Mg O Mg O Mg O Mg O Mg O Mg O Mg O Mg O Ti Ir Ir Ir Ti Ir Ir Ir Ti Ir Ir Ir Ti Ir Ir Ir Ti Ir Ir Ir Ti Ir Ir Ir Ti Ir Ir Ir Ti Ir Ir Ir Ti Ir Ir Ir Ti Ir Ir Ir Ti Ir Ir Ir Ti Ir Ir Ir Ti Ir Ir Ir Ti Ir Ir Ir Ti Ir Ir Ir", "substrate_atoms": 144, "positions_from_the_learned_potential_A": [[2.96, 8.88, 7.0], [-1.48, 4.44, 6.98], [-1.48, 4.44, 9.08], [2.96, 8.88, 9.1], [-0.0, 5.92, 11.18], [-1.48, 4.44, 11.2], [-1.48, 4.44, 13.28], [-2.96, 5.92, 13.28], [-2.96, 2.96, 15.37], [-1.48, 4.44, 15.37], [-1.48, 4.44, 17.46], [-0.0, 2.96, 17.46], [-2.96, 2.96, 19.57], [-1.48, 4.44, 19.53], [-1.48, 4.44, 21.66], [2.97, 8.86, 21.63], [2.92, 8.87, 23.79], [-1.47, 4.44, 23.69], [-2.96, 5.92, 7.0], [-1.48, 7.4, 6.98], [-1.48, 7.4, 9.08], [-2.96, 5.92, 9.1], [-0.0, 8.88, 11.18], [-1.48, 7.4, 11.2], [-1.48, 7.4, 13.28], [2.96, 2.96, 13.28], [-2.96, 5.92, 15.37], [-1.48, 7.4, 15.37], [-1.48, 7.4, 17.46], [-0.0, 5.92, 17.46], [-2.96, 5.92, 19.57], [-1.48, 7.4, 19.53], [-1.48, 7.4, 21.67], [-2.95, 5.93, 21.63], [-2.94, 5.88, 23.81], [-1.48, 7.39, 23.85], [5.92, 5.92, 7.0], [1.48, 1.48, 6.98], [1.48, 1.48, 9.08], [5.92, 5.92, 9.1], [2.96, 2.96, 11.18], [1.48, 1.48, 11.2], [1.48, 1.48, 13.28], [0.0, 2.96, 13.28], [0.0, 0.0, 15.37], [1.48, 1.48, 15.37], [1.48, 1.48, 17.46], [-2.96, 5.92, 17.46], [-0.0, 0.0, 19.57], [1.48, 1.48, 19.53], [-4.44, 7.4, 21.67], [-0.01, 0.01, 21.63], [-5.88, 5.93, 23.82], [-4.44, 7.4, 23.7], [-0.0, 2.96, 7.0], [1.48, 4.44, 6.98], [1.48, 4.44, 9.08], [-0.0, 2.96, 9.1], [2.96, 5.92, 11.18], [1.48, 4.44, 11.2], [1.48, 4.44, 13.28], [0.0, 5.92, 13.28], [-0.0, 2.96, 15.37], [1.48, 4.44, 15.37], [1.48, 4.44, 17.46], [2.96, 2.96, 17.46], [-0.0, 2.96, 19.57], [1.48, 4.44, 19.54], [1.48, 4.44, 21.65], [-0.01, 2.95, 21.63], [0.0, 3.0, 23.8], [1.48, 4.44, 23.65], [-0.0, 5.92, 7.0], [1.48, 7.4, 6.98], [1.48, 7.4, 9.08], [-0.0, 5.92, 9.1], [2.96, 8.88, 11.18], [1.48, 7.4, 11.2], [1.48, 7.4, 13.28], [0.0, 8.88, 13.28], [-0.0, 5.92, 15.37], [1.48, 7.4, 15.37], [1.48, 7.4, 17.46], [2.96, 5.92, 17.46], [-0.0, 5.92, 19.57], [1.48, 7.4, 19.53], [1.48, 7.4, 21.66], [-0.01, 5.93, 21.63], [0.04, 5.92, 23.8], [1.48, 7.4, 23.69], [-0.0, 8.88, 7.0], [1.48, 10.36, 6.98], [1.48, 10.36, 9.08], [-0.0, 8.88, 9.1], [-2.96, 5.92, 11.18], [1.48, 10.36, 11.2], [-4.44, 4.44, 13.28], [-5.92, 5.92, 13.28], [-0.0, 8.88, 15.37], [-4.44, 4.44, 15.37], [-4.44, 4.44, 17.46], [-2.96, 2.96, 17.46], [-0.0, 8.88, 19.57], [-4.44, 4.44, 19.54], [-4.44, 4.44, 21.66], [-0.01, 8.87, 21.63], [-0.0, 8.91, 23.8], [-4.43, 4.44, 23.66], [2.96, 2.96, 7.0], [4.44, 4.44, 6.98], [4.44, 4.44, 9.08], [2.96, 2.96, 9.1], [5.92, 5.92, 11.18], [4.44, 4.44, 11.2], [4.44, 4.44, 13.28], [2.96, 5.92, 13.28], [2.96, 2.96, 15.37], [4.44, 4.44, 15.37], [4.44, 4.44, 17.46], [-0.0, 8.88, 17.46], [-2.96, 8.87, 19.57], [4.44, 4.44, 19.54], [-1.48, 10.36, 21.67], [-2.95, 8.86, 21.63], [2.92, 2.96, 23.79], [-1.47, 10.36, 23.7], [2.96, 5.92, 7.0], [4.44, 7.4, 6.98], [4.44, 7.4, 9.08], [2.96, 5.92, 9.1], [-0.0, 2.96, 11.18], [4.44, 7.4, 11.2], [-1.48, 1.48, 13.28], [2.96, 8.88, 13.28], [2.96, 5.92, 15.37], [-1.48, 1.48, 15.37], [4.44, 7.4, 17.46], [5.92, 5.92, 17.46], [2.96, 5.92, 19.57], [-1.48, 1.48, 19.53], [4.44, 7.39, 21.66], [2.97, 5.93, 21.63], [2.96, 5.88, 23.8], [4.44, 7.39, 23.86], [1.41, 4.36, 36.11], [-3.32, 7.91, 36.22], [3.19, 3.77, 34.27], [0.82, 2.58, 34.27], [1.41, 4.36, 32.26], [-3.32, 7.91, 32.32], [3.2, 3.77, 30.34], [0.83, 2.58, 30.34], [1.41, 4.36, 28.41], [-3.27, 7.9, 28.36], [3.17, 3.78, 26.53], [0.83, 2.6, 26.52], [-0.95, 9.09, 36.11], [0.24, 6.72, 36.22], [0.83, 8.5, 34.27], [-1.54, 7.32, 34.27], [-0.95, 9.09, 32.26], [0.23, 6.73, 32.32], [0.82, 8.5, 30.35], [-1.54, 7.32, 30.36], [-0.95, 9.08, 28.39], [0.19, 6.74, 28.37], [0.9, 8.49, 26.5], [-1.53, 7.34, 26.33], [0.23, 0.81, 36.11], [1.42, 10.27, 36.22], [-3.91, 6.13, 34.27], [-0.36, 10.87, 34.27], [0.23, 0.81, 32.26], [1.41, 10.28, 32.32], [-3.91, 6.13, 30.35], [-0.36, 10.87, 30.35], [0.22, 0.8, 28.38], [1.41, 10.28, 28.38], [-3.95, 6.13, 26.51], [-0.36, 10.8, 26.49], [-2.14, 5.54, 36.11], [-0.95, 3.17, 36.22], [-0.36, 4.95, 34.27], [-2.73, 3.76, 34.27], [-2.14, 5.54, 32.26], [-0.95, 3.18, 32.32], [-0.36, 4.94, 30.34], [-2.73, 3.76, 30.34], [-2.14, 5.56, 28.39], [-0.96, 3.13, 28.37], [-0.36, 4.95, 26.51], [-2.72, 3.81, 26.52], [2.6, 7.91, 36.11], [3.79, 5.54, 36.22], [4.38, 7.32, 34.27], [2.01, 6.13, 34.27], [2.6, 7.91, 32.26], [3.78, 5.54, 32.32], [4.38, 7.32, 30.36], [2.0, 6.14, 30.34], [2.62, 7.91, 28.4], [3.8, 5.59, 28.36], [4.38, 7.3, 26.33], [1.99, 6.12, 26.52]], "relaxed_positions_A": [[2.96, 8.88, 7.0], [-1.48, 4.44, 6.98], [-1.48, 4.44, 9.08], [2.96, 8.88, 9.1], [-0.0, 5.92, 11.18], [-1.48, 4.44, 11.2], [-1.48, 4.44, 13.28], [-2.96, 5.92, 13.28], [-2.96, 2.96, 15.37], [-1.48, 4.44, 15.37], [-1.48, 4.44, 17.46], [0.0, 2.96, 17.46], [-2.96, 2.96, 19.56], [-1.48, 4.44, 19.56], [-1.48, 4.44, 21.67], [2.97, 8.86, 21.67], [2.92, 8.87, 23.79], [-1.48, 4.44, 23.75], [-2.96, 5.92, 7.0], [-1.48, 7.4, 6.98], [-1.48, 7.4, 9.08], [-2.96, 5.92, 9.1], [-0.0, 8.88, 11.18], [-1.48, 7.4, 11.2], [-1.48, 7.4, 13.28], [2.96, 2.96, 13.28], [-2.96, 5.92, 15.37], [-1.48, 7.4, 15.37], [-1.48, 7.4, 17.46], [0.0, 5.92, 17.46], [-2.96, 5.92, 19.56], [-1.48, 7.4, 19.56], [-1.48, 7.4, 21.65], [-2.95, 5.93, 21.67], [-2.95, 5.88, 23.79], [-1.49, 7.39, 23.93], [5.92, 5.92, 7.0], [1.48, 1.48, 6.98], [1.48, 1.48, 9.08], [5.92, 5.92, 9.1], [2.96, 2.96, 11.18], [1.48, 1.48, 11.2], [1.48, 1.48, 13.28], [0.0, 2.96, 13.28], [0.0, 0.0, 15.37], [1.48, 1.48, 15.37], [1.48, 1.48, 17.46], [-2.96, 5.92, 17.46], [-0.0, 0.0, 19.56], [1.48, 1.48, 19.56], [-4.44, 7.4, 21.67], [-0.01, 0.01, 21.67], [-5.88, 5.92, 23.8], [-4.45, 7.4, 23.75], [-0.0, 2.96, 7.0], [1.48, 4.44, 6.98], [1.48, 4.44, 9.08], [-0.0, 2.96, 9.1], [2.96, 5.92, 11.18], [1.48, 4.44, 11.2], [1.48, 4.44, 13.28], [0.0, 5.92, 13.28], [0.0, 2.96, 15.37], [1.48, 4.44, 15.37], [1.48, 4.44, 17.46], [2.96, 2.96, 17.46], [-0.0, 2.96, 19.56], [1.48, 4.44, 19.57], [1.48, 4.44, 21.66], [-0.02, 2.95, 21.67], [-0.0, 2.99, 23.8], [1.48, 4.44, 23.7], [-0.0, 5.92, 7.0], [1.48, 7.4, 6.98], [1.48, 7.4, 9.08], [-0.0, 5.92, 9.1], [2.96, 8.88, 11.18], [1.48, 7.4, 11.2], [1.48, 7.4, 13.28], [0.0, 8.88, 13.28], [0.0, 5.92, 15.37], [1.48, 7.4, 15.37], [1.48, 7.4, 17.46], [2.96, 5.92, 17.46], [-0.0, 5.92, 19.56], [1.48, 7.4, 19.56], [1.48, 7.4, 21.67], [-0.01, 5.93, 21.67], [0.04, 5.92, 23.8], [1.47, 7.4, 23.75], [-0.0, 8.88, 7.0], [1.48, 10.36, 6.98], [1.48, 10.36, 9.08], [-0.0, 8.88, 9.1], [-2.96, 5.92, 11.18], [1.48, 10.36, 11.2], [-4.44, 4.44, 13.28], [-5.92, 5.92, 13.28], [0.0, 8.88, 15.37], [-4.44, 4.44, 15.37], [-4.44, 4.44, 17.46], [-2.96, 2.96, 17.46], [-0.0, 8.88, 19.56], [-4.44, 4.44, 19.57], [-4.44, 4.44, 21.66], [-0.01, 8.86, 21.67], [-0.0, 8.91, 23.79], [-4.44, 4.44, 23.69], [2.96, 2.96, 7.0], [4.44, 4.44, 6.98], [4.44, 4.44, 9.08], [2.96, 2.96, 9.1], [5.92, 5.92, 11.18], [4.44, 4.44, 11.2], [4.44, 4.44, 13.28], [2.96, 5.92, 13.28], [2.96, 2.96, 15.37], [4.44, 4.44, 15.37], [4.44, 4.44, 17.46], [0.0, 8.88, 17.46], [-2.96, 8.88, 19.56], [4.44, 4.44, 19.56], [-1.48, 10.36, 21.67], [-2.95, 8.86, 21.67], [2.92, 2.95, 23.8], [-1.47, 10.35, 23.75], [2.96, 5.92, 7.0], [4.44, 7.4, 6.98], [4.44, 7.4, 9.08], [2.96, 5.92, 9.1], [-0.0, 2.96, 11.18], [4.44, 7.4, 11.2], [-1.48, 1.48, 13.28], [2.96, 8.88, 13.28], [2.96, 5.92, 15.37], [-1.48, 1.48, 15.37], [4.44, 7.4, 17.46], [5.92, 5.92, 17.46], [2.96, 5.92, 19.56], [-1.48, 1.48, 19.56], [4.44, 7.4, 21.65], [2.97, 5.93, 21.67], [2.96, 5.88, 23.8], [4.43, 7.39, 23.93], [1.42, 4.37, 36.1], [-3.31, 7.91, 36.21], [3.2, 3.77, 34.26], [0.83, 2.59, 34.26], [1.42, 4.37, 32.25], [-3.31, 7.92, 32.31], [3.2, 3.78, 30.33], [0.83, 2.58, 30.33], [1.42, 4.37, 28.33], [-3.26, 7.9, 28.35], [3.19, 3.78, 26.51], [0.84, 2.59, 26.5], [-0.95, 9.1, 36.1], [0.24, 6.73, 36.21], [0.83, 8.51, 34.26], [-1.54, 7.32, 34.26], [-0.95, 9.1, 32.25], [0.24, 6.73, 32.31], [0.82, 8.51, 30.33], [-1.54, 7.32, 30.34], [-0.95, 9.1, 28.34], [0.18, 6.74, 28.35], [0.85, 8.51, 26.49], [-1.53, 7.34, 26.28], [0.24, 0.81, 36.1], [1.43, 10.28, 36.21], [-3.9, 6.14, 34.26], [-0.35, 10.87, 34.26], [0.24, 0.82, 32.25], [1.42, 10.28, 32.31], [-3.9, 6.14, 30.33], [-0.35, 10.88, 30.33], [0.24, 0.82, 28.34], [1.41, 10.28, 28.36], [-3.91, 6.13, 26.49], [-0.35, 10.86, 26.48], [-2.13, 5.55, 36.1], [-0.94, 3.18, 36.21], [-0.35, 4.96, 34.26], [-2.72, 3.77, 34.26], [-2.13, 5.55, 32.25], [-0.95, 3.18, 32.31], [-0.36, 4.95, 30.33], [-2.73, 3.77, 30.33], [-2.12, 5.55, 28.34], [-0.96, 3.13, 28.35], [-0.36, 4.95, 26.49], [-2.73, 3.78, 26.5], [2.6, 7.92, 36.1], [3.79, 5.55, 36.21], [4.38, 7.32, 34.26], [2.01, 6.14, 34.26], [2.6, 7.92, 32.25], [3.79, 5.55, 32.31], [4.38, 7.33, 30.34], [2.01, 6.15, 30.33], [2.6, 7.91, 28.35], [3.81, 5.61, 28.35], [4.38, 7.33, 26.28], [2.01, 6.14, 26.5]], "largest_force_eV_per_A": 0.079}, "run_times": ["structure search with the learned potential PET-MAD and D3 (204 atoms): 379 s on 16 vCPUs (AMD EPYC).", "r²SCAN+rVV10 potentials and edges of a bulk crystal in our DFT code (2 atoms): 6 s on 16 vCPUs (Intel Xeon).", "HSE06 band edges of a bulk crystal in our DFT code (2 atoms): 4 s on 16 vCPUs (AMD EPYC).", "r²SCAN+rVV10 relaxation of a slab in our DFT code, 5 runs (60 to 204 atoms): 32 to 536 s each on 16 vCPUs (AMD EPYC, Intel Xeon).", "r²SCAN+rVV10 single point of a slab in our DFT code, 5 runs (60 to 204 atoms): 28 to 829 s each on 16 vCPUs (AMD EPYC, Intel Xeon)."]}